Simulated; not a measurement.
{"title": "Ordered monolayers of R–SH (R = butyl) on bare β-Mo₂N(001)", "method": "Plane-wave PAW DFT in VASP 6.6.1, at 0 K with no vibrations. rev-vdW-DF2 relaxed the structures, and r²SCAN+rVV10, optB88-vdW and BEEF-vdW are single points on those. The three vdW-DFs use VASP's recommended PAW datasets at 500 eV, and r²SCAN+rVV10 harder ones at 600 eV. The single points have real-space projectors, a dipole correction and on a metal a finer mesh of k-points than the relaxations. Smearing is Gaussian, of 0.15 eV on a metal and otherwise 0.03, and energies are extrapolated to none. At each density, rigid molecules with extended chains were packed from random starts, the learned potential PET-MAD-S with D3 relaxed and varied the best of those, and DFT relaxed the lowest few. The free molecule is the lowest of up to four conformers, with its chain extended.", "known_errors": "This kind of calculation missed our marks against measured monolayers, each of which was compared at its measured density, or else at the one with the lowest energy per molecule. For 33 layers the change of work function was off by 0.5 to 0.6 eV (69 to 87%, by the functional), mostly too negative, which is about as poor as guessing one value. Only 8 of those were measured from a clean face, and there rev-vdW-DF2 was off by 0.4 eV (56%). The tilts of 22 were off by 23° (109%), mostly too large. The thicknesses of 13 were off by 18%, and the densities of 18 by 19%, both mostly too small. The energies are unchecked. A second, harder search of 55 random layers found a packing over 0.1 eV lower for 3 of them, by up to 0.3 eV (16%). It moved their changes of work function, which depend strongly on the packing, by about 0.14 eV (12%) on average, and by up to 1.6 eV. Finer k-points moved 16 layers' energies by at most 0.02 eV (0.3% on average). The layer is a perfect crystal with at most three molecules in its cell, on a flat face. So small a cell can space the heads unevenly, which overstates a layer's crowding. A real layer has disordered chains, domains and pinholes, and may rebuild the face, as thiolates do on Cu, Ag and Au by binding adatoms. The search started from the stated form of the head, with acidic protons free to move, so another form may be lower. No barrier to forming the layer, or to its falling apart, was calculated. The energies leave out the entropy that a gas loses on binding, and any solvent, so they don't by themselves say which density forms. ", "face": {"name": "bare β-Mo₂N(001)", "made": "The slab was cut from the bulk crystal, with 4 atomic layers. The lowest 2 are held at the bulk's places. The best arrangements from annealing with the learned potential PET-MAD-S were at most 0.01 eV lower in DFT. It keeps the lattice constants of r²SCAN+rVV10, and was relaxed again in each layer's own cell.", "caveat": "In r²SCAN+rVV10 this slab is slightly lower with weak magnetic moments, which may be an artefact of the functional. The values here are with no spin.", "known_error": "The values are for the face as it was prepared, unless a doubt says otherwise. "}, "molecule": {"formula": "C₄H₁₀S", "smiles": "SCCCC", "R": "butyl"}, "equation": "R–SH → RS* + ½ H₂", "notation": "* marks what is on the face, and a negative energy is downhill from the clean face and the gas. A tilt is from the face's normal, and the thickness runs from the clean face's highest atom to each molecule's highest, both other than H, and is averaged over the cell's molecules. The change of work function is that of the vacuum level over the face, against that under the slab.", "layers": [{"molecules_per_nm²": 5.54, "area_per_molecule_Å²": 18.0, "molecules_in_the_cell": 1, "k_points": "10×10", "energy_per_area_in_rev-vdW-DF2_eV_per_nm²": -12.5, "work_function_of_the_clean_slab_eV": {"rev-vdW-DF2": 4.14, "r²SCAN+rVV10": 3.81, "optB88-vdW": 4.15, "BEEF-vdW": 4.06}, "tilt_of_each_tail_degrees": [23], "thickness_Å": 6.5, "gauche_bonds_within_the_cell's_tails": 0, "each_molecule's_bonds_to_the_face_Å": ["S–Mo 2.50, S–Mo 2.60, S–Mo 2.77"], "packings_relaxed_with_the_potential": 49, "DFT's_other_packings_above_it_eV_per_molecule": [0.04, 0.05]}, {"molecules_per_nm²": 3.69, "area_per_molecule_Å²": 27.1, "molecules_in_the_cell": 2, "k_points": "5×7", "energy_per_area_in_rev-vdW-DF2_eV_per_nm²": -9.0, "work_function_of_the_clean_slab_eV": {"rev-vdW-DF2": 4.14, "r²SCAN+rVV10": 3.8, "optB88-vdW": 4.15, "BEEF-vdW": 4.06}, "tilt_of_each_tail_degrees": [82, 43], "thickness_Å": 4.7, "gauche_bonds_within_the_cell's_tails": 0, "each_molecule's_bonds_to_the_face_Å": ["S–Mo 2.54, S–Mo 2.54, S–Mo 2.60, S–Mo 2.63", "S–Mo 2.52, S–Mo 2.57, S–Mo 2.62, S–Mo 2.64"], "packings_relaxed_with_the_potential": 62, "DFT's_other_packings_above_it_eV_per_molecule": [0.01, 0.14]}], "between_the_densities": {"one_density_is_within_0.05_eV_of_the_lowest_in_every_method": true, "energy_of_each_added_molecule_eV": {"from 3.69 to 5.54 per nm²": {"rev-vdW-DF2": -1.9, "r²SCAN+rVV10": -2.0, "optB88-vdW": -2.1}}, "note": "An added molecule's energy is a small difference between two layers, which magnifies their errors several times."}, "structure_of_one_layer": {"molecules_per_nm²": 5.54, "cell_Å": [[3.004, -3.004, 0.0], [3.004, 3.004, 0.0], [0.0, 0.0, 30.0]], "atoms_Å": ["Mo 3.00 0.00 1.00 held", "N 1.50 -1.50 1.11 held", "Mo 0.00 0.00 1.22 held", "Mo 1.50 1.50 2.97 held", "N 3.00 0.00 3.09 held", "Mo 1.50 -1.50 3.20 held", "Mo 3.01 -3.01 5.19", "N 1.50 1.51 5.12", "Mo 2.97 -0.04 5.24", "Mo 1.53 -1.49 6.95", "N -0.19 -0.19 7.29", "Mo 1.32 1.28 7.16", "S 2.64 -0.24 8.80", "C 1.72 -0.69 10.35", "C 1.95 0.30 11.48", "C 1.10 -0.04 12.72", "C 1.30 0.93 13.89", "H 2.04 -1.71 10.63", "H 0.66 -0.74 10.06", "H 3.02 0.32 11.75", "H 1.70 1.32 11.13", "H 0.03 -0.04 12.43", "H 1.33 -1.07 13.04", "H 2.35 0.91 14.24", "H 0.66 0.66 14.74", "H 1.06 1.96 13.60"]}, "run_times": ["rev-vdW-DF2 relaxation of a molecule in VASP, with the learned potential PET-MAD-S choosing the steps, 2 runs (15 atoms): 190 to 277 s each on 32 vCPUs (AMD EPYC).", "single points of a molecule in VASP, in rev-vdW-DF2, optB88-vdW, BEEF-vdW (15 atoms): 207 s on 32 vCPUs (Intel Xeon).", "single points of a molecule in VASP, in r²SCAN+rVV10 (15 atoms): 176 s on 32 vCPUs (Intel Xeon).", "rev-vdW-DF2 relaxation of a molecule in VASP, with the learned potential PET-MAD-S choosing the steps (2 atoms): 160 s on 8 vCPUs (AMD EPYC).", "single points of a molecule in VASP, in rev-vdW-DF2, optB88-vdW, BEEF-vdW (2 atoms): 206 s on 8 vCPUs (AMD EPYC).", "single points of a molecule in VASP, in r²SCAN+rVV10 (2 atoms): 183 s on 8 vCPUs (AMD EPYC).", "search over packings with the learned potential PET-MAD-S and D3 (26 atoms): 88 s on 16 vCPUs (Intel Xeon).", "rev-vdW-DF2 relaxation in VASP, with the learned potential PET-MAD-S choosing the steps, 7 runs (12 to 36 atoms): 405 to 2,913 s each on 16 vCPUs (AMD EPYC, Intel Xeon).", "single points in VASP, in rev-vdW-DF2, optB88-vdW, BEEF-vdW, 3 runs (12 to 36 atoms): 940 to 2,195 s each on 16 vCPUs (Intel Xeon).", "single points in VASP, in r²SCAN+rVV10, 4 runs (12 to 64 atoms): 1,245 to 4,764 s each on 32 vCPUs (AMD EPYC, Intel Xeon).", "single points in VASP, in rev-vdW-DF2, with spin (26 atoms): 508 s on 16 vCPUs (AMD EPYC).", "search over packings with the learned potential PET-MAD-S and D3 (64 atoms): 399 s on 32 vCPUs (Intel Xeon).", "rev-vdW-DF2 relaxation in VASP, with the learned potential PET-MAD-S choosing the steps, 3 runs (64 atoms): 2,772 to 5,119 s each on 32 vCPUs (AMD EPYC, Intel Xeon).", "single points in VASP, in rev-vdW-DF2, optB88-vdW, BEEF-vdW (64 atoms): 3,005 s on 32 vCPUs (Intel Xeon).", "single points in VASP, in rev-vdW-DF2, with spin (64 atoms): 1,146 s on 32 vCPUs (Intel Xeon)."]}